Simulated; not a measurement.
{"series": "Grain boundaries in Al3Sc (L12): the misorientation of the (113) twin, on other planes through [1-10]", "what_changes": "the plane's inclination to (113)", "about": "These values are gathered from the members' own records, and the series may have further members that aren't given here. A pair of members is compared in the methods that have both. The methods disagree on it if two put it in opposite orders, each by more than any stated margin, and it's otherwise too close to tell if one is within that margin. Signs are counted likewise. A percentage is null where the mean size is within the margin. Agreement between methods doesn't show that they're right.", "quantities": [{"quantity": "the boundary's energy, in J/m²", "methods_and_checks": ["DFT at 0 K in the DFT code, on the lowest form that a search with potentials found, but for any that was set aside. r²SCAN relaxed it, and PBEsol and RPBE are single points, scaled to their own bulk volumes. The boundary has the crystal's own composition. The parted faces keep the boundary's repeat, with no larger reconstruction, and may keep part of the boundary. A larger repeat or a further search may find a weaker cut. Our energies of conducting compounds' boundaries have no lab check, as we found no usable measurement."], "members": [{"member": "0.0°, Σ11 (113)[1-10] symmetric tilt boundary", "r²SCAN": 0.538, "PBEsol": 0.504, "RPBE": 0.435}, {"member": "90.0°, Σ11 (332)[1-10] symmetric tilt boundary", "note": "Few or none of the search's random starts led straight to this form, so a lower one may well exist. The grains are distorted even in their middles (an atom's neighbours lie up to 0.17 Å from their places), so the two boundaries interact. ", "r²SCAN": 0.91, "PBEsol": 0.887, "RPBE": 0.764}], "agreement": {"margin": 0.02, "all methods": {"on_each_member's_sign": {"agree": 2, "disagree": 0}, "on_each_pair's_order": {"agree": 1, "disagree": 0}}, "PBEsol against r²SCAN": {"on_each_member's_sign": {"agree": 2, "disagree": 0}, "on_each_pair's_order": {"agree": 1, "disagree": 0}, "mean_difference": -0.0285, "mean_absolute_difference_as_percent_of_the_mean_size": 3.9, "mean_absolute_difference_in_changes_between_members_as_percent_of_their_mean_size": 3.0}, "RPBE against r²SCAN": {"on_each_member's_sign": {"agree": 2, "disagree": 0}, "on_each_pair's_order": {"agree": 1, "disagree": 0}, "mean_difference": -0.125, "mean_absolute_difference_as_percent_of_the_mean_size": 17.2, "mean_absolute_difference_in_changes_between_members_as_percent_of_their_mean_size": 11.6}}}, {"quantity": "the work of separation, in J/m²", "methods_and_checks": ["DFT at 0 K in the DFT code, on the lowest form that a search with potentials found, but for any that was set aside. r²SCAN relaxed it, and PBEsol and RPBE are single points, scaled to their own bulk volumes. The boundary has the crystal's own composition. The parted faces keep the boundary's repeat, with no larger reconstruction, and may keep part of the boundary. A larger repeat or a further search may find a weaker cut. Our energies of conducting compounds' boundaries have no lab check, as we found no usable measurement."], "members": [{"member": "0.0°, Σ11 (113)[1-10] symmetric tilt boundary", "r²SCAN": 2.57, "PBEsol": 2.74, "RPBE": 2.17}, {"member": "90.0°, Σ11 (332)[1-10] symmetric tilt boundary", "note": "Few or none of the search's random starts led straight to this form, so a lower one may well exist. The grains are distorted even in their middles (an atom's neighbours lie up to 0.17 Å from their places), so the two boundaries interact. ", "r²SCAN": 2.03, "PBEsol": 2.18, "RPBE": 1.68}], "agreement": {"margin": 0.04, "all methods": {"on_each_member's_sign": {"agree": 2, "disagree": 0}, "on_each_pair's_order": {"agree": 1, "disagree": 0}}, "PBEsol against r²SCAN": {"on_each_member's_sign": {"agree": 2, "disagree": 0}, "on_each_pair's_order": {"agree": 1, "disagree": 0}, "mean_difference": 0.16, "mean_absolute_difference_as_percent_of_the_mean_size": 7.0, "mean_absolute_difference_in_changes_between_members_as_percent_of_their_mean_size": 3.7}, "RPBE against r²SCAN": {"on_each_member's_sign": {"agree": 2, "disagree": 0}, "on_each_pair's_order": {"agree": 1, "disagree": 0}, "mean_difference": -0.375, "mean_absolute_difference_as_percent_of_the_mean_size": 16.3, "mean_absolute_difference_in_changes_between_members_as_percent_of_their_mean_size": 9.3}}}, {"quantity": "the excess volume, in Å³/Å²", "methods_and_checks": ["DFT at 0 K in the DFT code, on the lowest form that a search with potentials found, but for any that was set aside. r²SCAN relaxed it, and PBEsol and RPBE are single points, scaled to their own bulk volumes. The boundary has the crystal's own composition. The parted faces keep the boundary's repeat, with no larger reconstruction, and may keep part of the boundary. A larger repeat or a further search may find a weaker cut. Our energies of conducting compounds' boundaries have no lab check, as we found no usable measurement."], "members": [{"member": "0.0°, Σ11 (113)[1-10] symmetric tilt boundary", "r²SCAN": 0.29}, {"member": "90.0°, Σ11 (332)[1-10] symmetric tilt boundary", "note": "Few or none of the search's random starts led straight to this form, so a lower one may well exist. The grains are distorted even in their middles (an atom's neighbours lie up to 0.17 Å from their places), so the two boundaries interact. ", "r²SCAN": 0.31}]}]}